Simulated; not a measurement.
{"title": "Ordered monolayers of R–SH (R = benzyl) on bare monoclinic HfO₂(001)", "method": "Plane-wave PAW DFT in VASP 6.6.1, at 0 K with no vibrations. rev-vdW-DF2 relaxed the structures, and r²SCAN+rVV10, optB88-vdW and BEEF-vdW are single points on those. The three vdW-DFs use VASP's recommended PAW datasets at 500 eV, and r²SCAN+rVV10 harder ones at 600 eV. The single points have real-space projectors, a dipole correction and on a metal a finer mesh of k-points than the relaxations. Smearing is Gaussian, of 0.15 eV on a metal and otherwise 0.03, and energies are extrapolated to none. At each density, rigid molecules with extended chains were packed from random starts, the learned potential PET-MAD-S with D3 relaxed and varied the best of those, and DFT relaxed the lowest few. The free molecule is the lowest of up to four conformers, with its chain extended. A second search on the potential began from the lowest arrangements of the heads and their protons that it had found with ethyl tails.", "known_errors": "This kind of calculation missed our marks against measured monolayers, each of which was compared at its measured density, or else at the one with the lowest energy per molecule. For 33 layers the change of work function was off by 0.5 to 0.6 eV (69 to 87%, by the functional), mostly too negative, which is about as poor as guessing one value. Only 8 of those were measured from a clean face, and there rev-vdW-DF2 was off by 0.4 eV (56%). The tilts of 22 were off by 23° (109%), mostly too large. The thicknesses of 13 were off by 18%, and the densities of 18 by 19%, both mostly too small. The energies are unchecked. A second, harder search of 55 random layers found a packing over 0.1 eV lower for 3 of them, by up to 0.3 eV (16%). It moved their changes of work function, which depend strongly on the packing, by about 0.14 eV (12%) on average, and by up to 1.6 eV. Finer k-points moved 16 layers' energies by at most 0.02 eV (0.3% on average). The layer is a perfect crystal with at most three molecules in its cell, on a flat face. So small a cell can space the heads unevenly, which overstates a layer's crowding. A real layer has disordered chains, domains and pinholes, and may rebuild the face, as thiolates do on Cu, Ag and Au by binding adatoms. The search started from the stated form of the head, with acidic protons free to move, so another form may be lower. No barrier to forming the layer, or to its falling apart, was calculated. The energies leave out the entropy that a gas loses on binding, and any solvent, so they don't by themselves say which density forms. ", "face": {"name": "bare monoclinic HfO₂(001)", "made": "The slab was cut from the bulk crystal, with 4 trilayers, of which the lowest is held. Its back is bare and relaxed. It keeps the lattice constants of r²SCAN+rVV10, and was relaxed again in each layer's own cell.", "reference": "In some cells the clean face takes another form, which in rev-vdW-DF2 lowers its energy by 0.26 eV per nm², and changes its work function by +0.32 eV. The energies and changes of work function all count from that form, whose gain per area and vacuum level are from runs in one such cell."}, "molecule": {"formula": "C₇H₈S", "smiles": "SCc1ccccc1", "R": "benzyl"}, "equation": "R–SH → RS* + H*", "notation": "* marks what is on the face, and a negative energy is downhill from the clean face and the gas. The H* is on one of the face's anions. A tilt is from the face's normal, and the thickness runs from the clean face's highest atom to each molecule's highest, both other than H, and is averaged over the cell's molecules. The change of work function is that of the vacuum level over the face, against that under the slab. It leaves out band bending.", "layers": [{"molecules_per_nm²": 3.79, "area_per_molecule_Å²": 26.4, "molecules_in_the_cell": 2, "k_points": "3×3", "energy_of_the_equation_per_molecule_eV": {"rev-vdW-DF2": -1.77, "r²SCAN+rVV10": -2.04, "optB88-vdW": -1.97, "BEEF-vdW": -1.12}, "energy_per_area_in_rev-vdW-DF2_eV_per_nm²": -6.7, "change_of_work_function_eV": {"rev-vdW-DF2": -1.57, "r²SCAN+rVV10": -1.55, "optB88-vdW": -1.56, "BEEF-vdW": -1.5}, "tilt_of_each_tail_degrees": [36, 36], "thickness_Å": 5.3, "each_molecule's_bonds_to_the_face_Å": ["S–Hf 2.59, S–Hf 2.92", "S–Hf 2.59, S–Hf 2.92"], "packings_relaxed_with_the_potential": 398, "DFT's_other_packings_above_it_eV_per_molecule": [0.06, 0.09]}, {"molecules_per_nm²": 2.53, "area_per_molecule_Å²": 39.6, "molecules_in_the_cell": 2, "k_points": "2×3", "energy_of_the_equation_per_molecule_eV": {"rev-vdW-DF2": -1.89, "r²SCAN+rVV10": -2.13, "optB88-vdW": -2.11, "BEEF-vdW": -1.5}, "energy_per_area_in_rev-vdW-DF2_eV_per_nm²": -4.8, "change_of_work_function_eV": {"rev-vdW-DF2": -0.93, "r²SCAN+rVV10": -0.91, "optB88-vdW": -0.92, "BEEF-vdW": -0.86}, "tilt_of_each_tail_degrees": [76, 54], "thickness_Å": 4.4, "each_molecule's_bonds_to_the_face_Å": ["S–Hf 2.54", "S–Hf 2.47"], "packings_relaxed_with_the_potential": 353, "DFT's_other_packings_above_it_eV_per_molecule": [0.02, 0.11, 0.21], "notes_on_the_results": {"doubts": ["One of the face's O has moved by 1.9 Å under the layer, and the values include that change of the face."]}}], "between_the_densities": {"molecules_per_nm²_with_the_lowest_energy_per_molecule": {"rev-vdW-DF2": 2.53, "r²SCAN+rVV10": 2.53, "optB88-vdW": 2.53, "BEEF-vdW": 2.53}, "one_density_is_within_0.05_eV_of_the_lowest_in_every_method": true, "energy_of_each_added_molecule_eV": {"from 2.53 to 3.79 per nm²": {"rev-vdW-DF2": -1.5, "r²SCAN+rVV10": -1.9, "optB88-vdW": -1.7, "BEEF-vdW": -0.4}}, "note": "An added molecule's energy is a small difference between two layers, which magnifies their errors several times."}, "structure_of_one_layer": {"molecules_per_nm²": 3.79, "cell_Å": [[-5.089, 5.184, 0.0], [-5.089, -5.184, 0.0], [0.0, 0.0, 36.0]], "atoms_Å": ["O -6.14 -1.50 1.00 held", "O -3.80 1.03 1.26 held", "Hf -7.37 -0.23 1.89 held", "Hf -4.98 2.40 2.10 held", "O -8.63 -1.51 2.67 held", "O -1.46 1.30 3.00 held", "O -6.24 -1.22 3.57", "O -4.24 1.62 4.02", "Hf -7.69 -2.38 4.46", "Hf -0.34 0.22 4.83", "O -8.91 -0.97 5.25", "O -1.92 1.29 5.75", "O -6.56 -1.36 6.15", "O -4.69 0.91 6.73", "Hf -8.10 -0.23 7.08", "Hf -5.87 -2.82 7.50", "O -4.19 3.50 7.84", "O -2.31 1.24 8.40", "O -6.96 -1.28 8.77", "O -5.11 -3.46 9.43", "Hf -3.48 2.89 9.76", "Hf -1.14 0.15 10.03", "O -4.57 4.35 10.44", "O -2.62 1.36 10.95", "O -6.14 3.69 1.00 held", "O -8.89 1.03 1.26 held", "Hf -2.28 -0.23 1.89 held", "Hf -4.98 -2.79 2.10 held", "O -3.54 -1.51 2.67 held", "O -6.55 1.30 3.00 held", "O -6.24 3.97 3.57", "O -4.24 -3.56 4.02", "Hf -2.60 -2.38 4.46", "Hf -5.43 0.22 4.83", "O -3.82 -0.97 5.25", "O -7.01 1.29 5.75", "O -1.47 -1.36 6.15", "O -4.69 -4.27 6.73", "Hf -3.01 -0.23 7.08", "Hf -5.87 2.36 7.50", "O -4.19 -1.68 7.84", "O -7.40 1.24 8.41", "O -1.87 -1.28 8.77", "O -5.11 1.73 9.43", "Hf -3.48 -2.30 9.76", "Hf -6.23 0.15 10.03", "O -4.57 -0.83 10.44", "O -7.71 1.37 10.95", "S -7.19 -1.15 12.06", "C -5.85 -2.20 12.73", "C -6.23 -3.04 13.93", "C -5.43 -4.16 14.23", "C -5.68 -4.93 15.37", "C -6.74 -4.60 16.22", "C -7.54 -3.49 15.92", "C -7.29 -2.72 14.78", "H -5.01 -1.53 12.98", "H -5.48 -2.86 11.92", "H -4.60 -4.42 13.57", "H -5.05 -5.79 15.59", "H -6.95 -5.21 17.10", "H -8.38 -3.24 16.57", "H -7.92 -1.86 14.56", "S -2.10 -1.15 12.06", "C -0.76 -2.20 12.73", "C -1.14 -3.05 13.92", "C -2.21 -2.74 14.77", "C -2.46 -3.52 15.90", "C -1.65 -4.61 16.21", "C -0.58 -4.93 15.36", "C -0.33 -4.16 14.23", "H 0.08 -1.53 12.98", "H -0.39 -2.85 11.92", "H -2.84 -1.88 14.54", "H -3.31 -3.27 16.55", "H -1.85 -5.22 17.09", "H 0.06 -5.79 15.58", "H 0.51 -4.41 13.58", "H -2.70 1.31 11.92", "H -7.79 1.31 11.93"]}, "run_times": ["rev-vdW-DF2 relaxation of a molecule in VASP, with the learned potential PET-MAD-S choosing the steps, 2 runs (16 atoms): 227 to 473 s each on 32 vCPUs (AMD EPYC).", "single points of a molecule in VASP, in rev-vdW-DF2, optB88-vdW, BEEF-vdW (16 atoms): 255 s on 32 vCPUs (AMD EPYC).", "single points of a molecule in VASP, in r²SCAN+rVV10 (16 atoms): 181 s on 32 vCPUs (AMD EPYC).", "search over packings with the learned potential PET-MAD-S and D3, 12 runs (66 to 104 atoms): 448 to 894 s each on 32 vCPUs (AMD EPYC, Intel Xeon).", "rev-vdW-DF2 relaxation in VASP, with the learned potential PET-MAD-S choosing the steps, 9 runs (72 to 104 atoms): 438 to 1,271 s each on 32 vCPUs (AMD EPYC).", "rev-vdW-DF2 relaxation in VASP, with the learned potential PET-MAD-S choosing the steps, 4 runs (48 atoms): 321 to 1,002 s each on 16 vCPUs (AMD EPYC).", "single points in VASP, in rev-vdW-DF2, optB88-vdW, BEEF-vdW, 3 runs (72 to 104 atoms): 363 to 818 s each on 32 vCPUs (AMD EPYC).", "single points in VASP, in r²SCAN+rVV10, 4 runs (48 to 104 atoms): 844 to 1,678 s each on 32 vCPUs (AMD EPYC, Intel Xeon).", "single points in VASP, in rev-vdW-DF2, with spin, 2 runs (80 to 104 atoms): 572 to 744 s each on 32 vCPUs (AMD EPYC).", "single points in VASP, in rev-vdW-DF2, optB88-vdW, BEEF-vdW (48 atoms): 1,953 s on 16 vCPUs (AMD EPYC)."]}